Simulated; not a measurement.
{"series": "Adsorption of OH on GaN(10-10)", "what_changes": "how the surface is ended", "about": "These values are gathered from the members' own records, and the series may have further members that aren't given here. A pair of members is compared in the methods that have both. The methods disagree on it if two put it in opposite orders, each by more than any stated margin, and it's otherwise too close to tell if one is within that margin. Signs are counted likewise. A percentage is null where the mean size is within the margin. Agreement between methods doesn't show that they're right.", "quantities": [{"quantity": "adsorption energy, in eV", "methods_and_checks": ["Plane-wave PAW DFT, with one adsorbate in a periodic slab's cell. A learned potential proposed the poses, r²SCAN+rVV10 relaxed the best, and the other functionals took its lowest structure, which they relaxed again on metals and left as it was elsewhere, so another form may be lower in them. Each value is for the lowest structure found in which the adsorbate stays whole, counted from the clean slab and the free adsorbate, and is negative for binding. A member that reacted in every start, or in effect in its lowest structure, is missing. Reactions weren't searched for and no barrier was calculated, so a member with no remark on a lower product may be only metastable too. Members can also differ in their cell, as each one's coverage shows, and unlike surfaces in their slab's thickness and in how fully they're ended."], "members": [{"member": "bare GaN(10-10)", "note": "1.0 per nm²; O bonded to the surface's Ga at 1.79 Å; its class is unchecked against measurements", "r²SCAN+rVV10": -2.91, "rev-vdW-DF2": -2.81, "RPBE-D3": -2.64, "HSE06-D3": -2.77, "ωB97M-V": -2.78}, {"member": "GaN(10-10), with one F on each top Ga and one H on each top N", "note": "1.0 per nm²; O bonded to the surface's Ga at 1.80 Å, hydrogen-bonded, with 1 Ga–N bond of the slab opened; its class is unchecked against measurements", "r²SCAN+rVV10": -0.8, "rev-vdW-DF2": -0.81, "RPBE-D3": -0.46, "HSE06-D3": -0.41, "ωB97M-V": -0.49}, {"member": "GaN(10-10), with one NH₂ on each top Ga and one H on each top N", "note": "1.0 per nm²; hydrogen-bonded; the search also met a lower product of a reaction, at -1.40 eV in r²SCAN+rVV10; its class is unchecked against measurements", "r²SCAN+rVV10": -0.92, "rev-vdW-DF2": -1.14, "RPBE-D3": -0.94, "HSE06-D3": -0.67, "ωB97M-V": -0.46}, {"member": "GaN(10-10), with one OH on each top Ga and one H on each top N", "note": "1.0 per nm²; hydrogen-bonded; the search also met a lower product of a reaction, at -1.13 eV in r²SCAN+rVV10; its class is unchecked against measurements", "r²SCAN+rVV10": -0.6, "rev-vdW-DF2": -0.62, "RPBE-D3": -0.53, "HSE06-D3": -0.47, "ωB97M-V": -0.47}], "agreement": {"margin": 0.05, "all methods": {"on_each_member's_sign": {"agree": 4, "disagree": 0}, "on_each_pair's_order": {"agree": 3, "disagree": 1, "too_close_to_tell": 2}}, "rev-vdW-DF2 against r²SCAN+rVV10": {"on_each_member's_sign": {"agree": 4, "disagree": 0}, "on_each_pair's_order": {"agree": 6, "disagree": 0}, "mean_difference": -0.0375, "mean_absolute_difference_as_percent_of_the_mean_size": 6.7, "mean_absolute_difference_in_changes_between_members_as_percent_of_their_mean_size": 13.8}, "RPBE-D3 against r²SCAN+rVV10": {"on_each_member's_sign": {"agree": 4, "disagree": 0}, "on_each_pair's_order": {"agree": 5, "disagree": 1}, "mean_difference": 0.165, "mean_absolute_difference_as_percent_of_the_mean_size": 13.4, "mean_absolute_difference_in_changes_between_members_as_percent_of_their_mean_size": 18.2}, "HSE06-D3 against r²SCAN+rVV10": {"on_each_member's_sign": {"agree": 4, "disagree": 0}, "on_each_pair's_order": {"agree": 5, "disagree": 1}, "mean_difference": 0.228, "mean_absolute_difference_as_percent_of_the_mean_size": 17.4, "mean_absolute_difference_in_changes_between_members_as_percent_of_their_mean_size": 12.6}, "ωB97M-V against r²SCAN+rVV10": {"on_each_member's_sign": {"agree": 4, "disagree": 0}, "on_each_pair's_order": {"agree": 3, "disagree": 0, "too_close_to_tell": 3}, "mean_difference": 0.258, "mean_absolute_difference_as_percent_of_the_mean_size": 19.7, "mean_absolute_difference_in_changes_between_members_as_percent_of_their_mean_size": 16.6}}}]}